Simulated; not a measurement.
{"material": "Fm-3m NiSi₂(110) on Ia-3 Lu₂O₃(110)", "family": "metals on semiconductors and insulators", "design": {"substrate": "Lu2O3", "film": "NiSi2", "fit": 1}, "method": "One abrupt interface between two stoichiometric slabs in vacuum, at 0 K, with the film strained to the substrate. Indices are on the axes of each space group's standard setting. Each crystal was relaxed beforehand in r²SCAN+rVV10 in VASP. The learned potential PET-MAD ranked its faces and endings, and with D3 chose the arrangement, and but for magnetic metals and some other magnets set the film's thinning and inner displacements and each slab's far face, which DFT holds as they are. r²SCAN+rVV10 in our DFT code (PAW, 480 eV, dipole correction) relaxed up to 6 Å on each side of the interface, and the same atoms of each slab alone, for up to three pairs of endings. The values are those of the pair with the highest work of separation less the cost of its two cuts, which is the potential's less what the bare slabs gain in DFT. Band edges are those of the unstrained bulk crystals in HSE06, plus any spin–orbit shift from r²SCAN in VASP, lined up by the atoms' potentials in each slab's middle, and followed to the interface along any field there.", "check_against_measurements": {"summary": "The barriers were compared with published measurements on 249 pairs, whatever face was measured and with a pair's two barriers related by its measured gap, and were 0.45 eV off for electrons and 0.53 for holes (root mean square), with the largest misses on wide gaps. Their differences between two substrates under one metal beat predicting none, though for electrons only narrowly without the gaps of over 5 eV, but those between two metals on one substrate didn't: they were 0.44 eV off against 0.38, though 70% of those measured at 0.2 eV or more had the right sign. The works were compared with those of 62 pairs, mostly from liquid drops on ceramics or glass and then raised by 28% (the median by which the solid metals' calculated surface energies exceed their liquids' measured surface tensions), and were 0.76 J/m² too high on average, most of all on nitrides, SiC and diamond, and their differences were worse than predicting none (1.04 against 0.54 J/m²). The dipole is unchecked. Where two metals' barriers were calculated to differ by 0.65 eV or more, the measured difference was typically a third of that, so a ranking of metals is the calculation's, and may not hold in real contacts. The 25 electron barriers that were calculated at 0.6 eV or less, with 1.5 eV or more for holes, were 0.5 eV too low on average. About a fifth of the library was added after this comparison: most of its magnets, ordered alloys and semimetals, every crystal of over 24 atoms, and those with Pr, Nd or a noble gas. Eleven electron barriers with those metals, seven of them Cr's, were then 0.77 eV off, or 0.43 without Cr on BN, which was 2.2 eV too low. Three more were stopped unfinished.", "properties": {"electron barrier": {"bar": "missed, with an error in a change of substrate of 0.63 eV, against a bar of 0.40 and 1.31 for predicting no change", "least_change_taken_as_resolved": "0.65 eV"}, "hole barrier": {"bar": "missed, with an error in a change of substrate of 0.80 eV, against a bar of 0.40 and 1.71 for predicting no change", "least_change_taken_as_resolved": "0.8 eV"}}, "failed": {"a barrier's change between two metals on one substrate": "an error of 0.44 eV, against a bar of 0.40 and 0.38 for predicting no change", "work of separation": "an error in a change of 1.04 J/m², against a bar of 0.45 and 0.54 for predicting no change"}}, "warnings": ["The 4f electrons of Lu are held in the core, as for a trivalent atom, by pslibrary's PAW files with an added f projector that was set by agreement with VASP.", "Only those faces of Lu₂O₃ that have small cells were tried, so it may have one of lower energy.", "Nothing tests how far the two crystals would react in time, or whether this interface could be grown. Other faces, endings or oxygen contents can give very different values."], "caution": "Some of these results are doubtful; see the notes after them.", "substrate": {"formula": "Lu2O3", "space_group": "Ia-3", "face": "(110)", "cells_in_the_ending": 1, "outer_planes_before_relaxing": "LuO₃, Lu₃O₂ at 0.4 Å, O at 0.6 Å, Lu₃O₃ at 2.0 Å", "on_the_relaxed_bare_face": "each element's outermost atom lies at a depth of 0.0 Å for O and 0.2 Å for Lu", "hse06_gap_eV": 5.72, "r2scan_rvv10_gap_without_spin_orbit_coupling_eV": 4.64, "spin_orbit_coupling_included": true, "bare_ionisation_energy_eV": 6.21, "bare_electron_affinity_eV": 0.5}, "film": {"formula": "NiSi2", "space_group": "Fm-3m", "face": "(110)", "cells_in_the_ending": 1, "outer_planes_before_relaxing": "NiSi₂, NiSi₂ at 1.9 Å", "on_the_relaxed_bare_face": "each element's outermost atom lies at a depth of 0.0 Å for Si and 0.1 Å for Ni", "note": "The lattice lengths are the unstrained crystal's, and the bare levels the strained film's.", "bare_work_function_eV": 4.6}, "fit": "4 cells of NiSi₂(110) on 1 of Lu₂O₃(110), with [1-11] along [1-1-1], in 74.1 Å² and 184 atoms; the film is strained by −4.7% and −4.7% in the plane and +4.8% along its normal", "values": {"electron_barrier_eV": 1.9, "hole_barrier_eV": 3.81, "work_of_separation_J_per_m2": 1.61, "shortest_distance_across_A": 1.72, "interface_dipole_eV": 2.2}, "standard_errors": {}, "definitions": {"electron_barrier_eV": "The substrate's conduction edge less the Fermi level.", "hole_barrier_eV": "The Fermi level less the substrate's valence edge.", "work_of_separation_J_per_m2": "The energy to part the interface into two relaxed slabs, with the film still strained.", "shortest_distance_across_A": "The shortest distance between an atom of the substrate and one of the film.", "interface_dipole_eV": "How far joining raises the film's levels against the substrate's, from where a common vacuum level puts them."}, "search": ["the learned potential PET-MAD, with D3's dispersion, relaxed 32 placings of 2 pairs of endings, and has a work of separation of 1.70 J/m² for this one", "Lu₂O₃ ends, before relaxing and in one cell of its face, in LuO₃, Lu₃O₂ at 0.4 Å, O at 0.6 Å, Lu₃O₃ at 2.0 Å", "NiSi₂ ends, before relaxing and in one cell of its face, in NiSi₂, NiSi₂ at 1.9 Å"], "other_endings": ["in the same DFT with Lu₂O₃ ending in Lu₃O₃, LuO₃ at 0.4 Å, LuO₃ at 1.8 Å, Lu₃O₂ at 2.2 Å, which ranks 0.17 J/m² behind: electron barrier 2.14 eV, hole barrier 3.58 eV, dipole +2.18 eV and work of separation 1.45 J/m², with a bare ionisation energy of 6.00 eV for Lu₂O₃ and Si–O nearest across (its joined cell's furthest atom, of Si, moved 0.88 Å)"], "bonding": "shortest distance across 1.72 Å (Si–O, the film's atom first); contacts within 1.17 times their covalent radii and 0.7 Å of both atoms' shortest: Si–O 4.0 per nm² at 1.72–1.76 Å, Ni–Lu 5.4 per nm² at 2.68–2.93 Å, Si–Lu 2.7 per nm² at 3.34–3.46 Å", "structure": {"cell_A": [[8.868, 0.0, 0.0], [-2.956, 8.36, 0.0], [0.0, 0.0, 44.8]], "symbols": "Lu O O O Lu Lu O O O Lu O Lu O O Lu Lu O O Lu O Lu O O O Lu Lu O O O Lu O Lu O O Lu Lu O O Lu O Lu O O O Lu Lu O O O Lu O Lu O O Lu Lu O O Lu O Lu O O O Lu Lu O O O Lu O Lu O O Lu Lu O O Lu O Lu O O O Lu Lu O O O Lu O Lu O O Lu Lu O O Lu O Ni Si Si Ni Si Si Ni Si Si Ni Si Si Ni Si Si Ni Si Si Ni Si Si Ni Si Si Ni Si Si Ni Si Si Ni Si Si Ni Si Si Ni Si Si Ni Si Si Ni Si Si Ni Si Si Ni Si Si Ni Si Si Ni Si Si Ni Si Si Ni Si Si Ni Si Si Ni Si Si Ni Si Si Ni Si Si Ni Si Si Ni Si Si Ni Si Si", "substrate_atoms": 100, "positions_from_the_learned_potential_A": [[1.67, 4.94, 6.93], [5.23, 7.74, 6.86], [4.97, 0.75, 6.86], [3.8, 4.96, 6.94], [4.21, 2.81, 7.13], [-1.71, 7.02, 7.15], [6.28, 3.16, 7.25], [1.95, 2.93, 7.2], [-0.44, 5.33, 7.03], [7.05, 1.13, 7.31], [-0.74, 8.27, 8.47], [4.24, 6.38, 8.44], [1.95, 6.17, 8.6], [-0.46, 2.19, 8.76], [-1.44, 4.14, 8.69], [1.44, 8.33, 8.77], [6.37, 6.11, 8.87], [3.9, 2.1, 9.12], [1.64, 1.95, 9.07], [6.57, 0.08, 9.13], [-1.29, 7.15, 10.43], [6.37, 3.15, 10.48], [3.95, 5.44, 10.45], [-0.45, 5.08, 10.57], [1.68, 5.51, 10.67], [7.56, 1.33, 10.64], [1.97, 3.37, 10.73], [0.81, 7.6, 10.82], [0.82, 0.75, 10.83], [4.25, 3.29, 10.88], [3.79, 8.36, 12.16], [7.19, 4.32, 12.24], [-2.25, 6.5, 12.24], [3.66, 1.77, 12.39], [4.43, 6.27, 12.48], [1.48, 2.09, 12.48], [-0.7, 2.41, 12.56], [2.25, 6.04, 12.71], [1.67, 8.22, 12.72], [5.08, 4.18, 12.8], [7.59, 0.91, 14.05], [2.12, 3.41, 14.12], [-0.83, 4.95, 14.13], [0.97, 0.82, 14.21], [-1.67, 7.04, 14.29], [4.24, 2.86, 14.29], [0.45, 7.46, 14.36], [4.94, 7.13, 14.44], [5.46, 1.05, 14.45], [1.28, 5.36, 14.53], [5.21, 4.09, 15.78], [1.28, 2.23, 15.86], [7.9, 2.05, 15.86], [2.51, 6.41, 16.01], [4.43, -0.0, 16.1], [-1.48, 4.18, 16.1], [3.4, 1.95, 16.18], [-1.98, 6.31, 16.33], [4.63, 6.13, 16.34], [0.7, 4.27, 16.42], [4.63, 3.0, 17.67], [0.45, 7.31, 17.74], [0.97, 1.23, 17.75], [5.46, 0.9, 17.83], [7.59, 1.32, 17.91], [1.67, 5.5, 17.91], [4.94, 7.54, 17.98], [6.74, 3.41, 18.06], [3.79, 4.95, 18.07], [-1.67, 7.45, 18.15], [0.8, 4.18, 19.42], [4.24, 0.14, 19.5], [3.68, 2.34, 19.52], [6.62, 5.95, 19.68], [1.47, 2.09, 19.73], [4.44, 6.26, 19.74], [2.27, 6.6, 19.81], [8.13, 1.82, 19.98], [-1.3, 4.04, 19.97], [-0.84, 8.35, 20.05], [1.69, 5.11, 21.32], [5.06, 7.53, 21.52], [5.03, 0.77, 21.48], [3.96, 5.0, 21.5], [4.23, 2.87, 21.57], [-1.66, 7.05, 21.59], [6.35, 3.3, 21.71], [2.02, 2.98, 21.71], [-0.45, 5.22, 21.77], [7.18, 1.16, 21.8], [2.26, 0.04, 22.91], [4.18, 6.38, 23.2], [2.04, 6.33, 23.01], [-0.41, 2.25, 23.09], [-1.37, 4.1, 23.33], [1.38, 8.27, 23.39], [6.42, 6.09, 23.57], [3.9, 2.25, 23.71], [1.59, 1.9, 23.5], [6.62, 0.13, 23.75], [1.56, 2.23, 37.83], [0.88, 4.4, 37.94], [2.24, 6.33, 37.94], [1.56, 5.37, 35.81], [3.8, 5.4, 35.97], [2.28, 3.25, 35.97], [1.56, 2.23, 33.95], [0.84, 4.35, 33.95], [2.28, 6.39, 33.95], [1.56, 5.37, 32.0], [3.81, 5.41, 32.0], [2.27, 3.24, 32.0], [1.57, 2.24, 30.07], [0.84, 4.36, 30.01], [2.28, 6.39, 30.04], [1.56, 5.37, 28.15], [3.81, 5.44, 28.01], [2.31, 3.24, 28.04], [1.63, 2.21, 26.16], [0.89, 4.38, 26.04], [2.23, 6.36, 26.08], [4.51, 0.14, 37.83], [3.83, 2.31, 37.94], [5.2, 4.24, 37.94], [4.51, 3.28, 35.81], [6.75, 3.31, 35.97], [5.23, 1.16, 35.97], [4.52, 0.14, 33.95], [3.8, 2.26, 33.95], [5.23, 4.3, 33.95], [4.52, 3.28, 32.0], [6.76, 3.32, 32.0], [5.23, 1.15, 32.0], [4.52, 0.14, 30.07], [3.81, 2.26, 30.02], [5.24, 4.32, 30.07], [4.55, 3.34, 28.22], [6.77, 3.33, 28.01], [5.25, 1.18, 28.03], [4.49, 0.18, 26.16], [3.9, 2.29, 25.42], [5.17, 4.22, 26.11], [-1.4, 4.32, 37.83], [-2.08, 6.49, 37.94], [2.24, 0.06, 37.94], [-1.4, 7.46, 35.81], [0.84, 7.49, 35.97], [-0.68, 5.34, 35.97], [-1.4, 4.32, 33.95], [-2.12, 6.44, 33.95], [2.28, 0.12, 33.95], [-1.4, 7.46, 32.0], [0.85, 7.5, 32.0], [-0.69, 5.33, 32.0], [-1.39, 4.33, 30.06], [-2.12, 6.45, 30.02], [2.29, 0.13, 30.06], [-1.37, 7.49, 28.21], [0.86, 7.52, 28.03], [-0.7, 5.36, 28.0], [-1.39, 4.32, 26.12], [6.62, 6.35, 25.28], [-0.81, 8.27, 26.07], [4.51, 6.41, 37.83], [6.79, 0.22, 37.94], [-0.71, 2.15, 37.94], [7.47, 1.19, 35.81], [0.84, 1.22, 35.97], [5.23, 7.43, 35.97], [4.52, 6.41, 33.95], [6.75, 0.17, 33.95], [-0.68, 2.21, 33.95], [7.47, 1.19, 32.0], [0.85, 1.23, 32.0], [5.23, 7.42, 32.0], [4.51, 6.42, 30.06], [6.76, 0.17, 30.01], [-0.66, 2.22, 30.08], [7.5, 1.23, 28.23], [0.86, 1.23, 28.03], [5.25, 7.45, 28.0], [4.49, 6.44, 26.12], [6.74, 0.2, 25.44], [-0.73, 2.09, 26.11]], "relaxed_positions_A": [[1.67, 4.94, 6.93], [5.23, 7.74, 6.86], [4.97, 0.75, 6.86], [3.8, 4.96, 6.94], [4.21, 2.81, 7.13], [-1.71, 7.02, 7.15], [6.28, 3.16, 7.25], [1.95, 2.93, 7.2], [-0.44, 5.33, 7.03], [7.05, 1.13, 7.31], [-0.74, 8.27, 8.47], [4.24, 6.38, 8.44], [1.95, 6.17, 8.6], [-0.46, 2.19, 8.76], [-1.44, 4.14, 8.69], [1.44, 8.33, 8.77], [6.37, 6.11, 8.87], [3.9, 2.1, 9.12], [1.64, 1.95, 9.07], [6.57, 0.08, 9.13], [-1.29, 7.15, 10.43], [6.37, 3.15, 10.48], [3.95, 5.44, 10.45], [-0.45, 5.08, 10.57], [1.68, 5.51, 10.67], [7.56, 1.33, 10.64], [1.97, 3.37, 10.73], [0.81, 7.6, 10.82], [0.82, 0.75, 10.83], [4.25, 3.29, 10.88], [3.79, 8.36, 12.16], [7.19, 4.32, 12.24], [-2.25, 6.5, 12.24], [3.66, 1.77, 12.39], [4.43, 6.27, 12.48], [1.48, 2.09, 12.48], [-0.7, 2.41, 12.56], [2.25, 6.04, 12.71], [1.67, 8.22, 12.72], [5.08, 4.18, 12.8], [7.59, 0.91, 14.05], [2.12, 3.41, 14.12], [-0.83, 4.95, 14.13], [0.97, 0.82, 14.21], [-1.67, 7.04, 14.29], [4.24, 2.86, 14.29], [0.45, 7.46, 14.36], [4.94, 7.13, 14.44], [5.46, 1.05, 14.45], [1.28, 5.36, 14.53], [5.21, 4.09, 15.78], [1.28, 2.23, 15.86], [7.9, 2.05, 15.86], [2.51, 6.41, 16.01], [4.43, 0.0, 16.1], [-1.48, 4.18, 16.1], [3.4, 1.95, 16.18], [-1.98, 6.31, 16.33], [4.63, 6.13, 16.34], [0.7, 4.27, 16.42], [4.63, 3.0, 17.67], [0.45, 7.31, 17.74], [0.97, 1.23, 17.75], [5.46, 0.9, 17.83], [7.59, 1.32, 17.91], [1.67, 5.5, 17.91], [4.94, 7.54, 17.98], [6.74, 3.41, 18.06], [3.79, 4.95, 18.07], [-1.67, 7.45, 18.15], [0.82, 4.18, 19.39], [4.23, 0.14, 19.48], [3.66, 2.32, 19.48], [6.62, 5.95, 19.65], [1.48, 2.09, 19.71], [4.44, 6.27, 19.72], [2.27, 6.6, 19.77], [8.15, 1.85, 19.94], [-1.27, 4.04, 19.95], [-0.85, 8.36, 20.01], [1.71, 5.12, 21.28], [5.07, 7.56, 21.44], [5.05, 0.8, 21.4], [3.96, 5.0, 21.44], [4.24, 2.88, 21.52], [-1.66, 7.04, 21.56], [6.36, 3.3, 21.65], [2.04, 2.98, 21.65], [-0.43, 5.22, 21.71], [7.19, 1.18, 21.76], [2.27, 0.03, 22.84], [4.19, 6.42, 23.12], [2.07, 6.38, 22.9], [-0.38, 2.28, 23.0], [-1.35, 4.11, 23.26], [1.39, 8.3, 23.3], [6.4, 6.06, 23.46], [3.89, 2.23, 23.6], [1.61, 1.9, 23.42], [6.6, 0.15, 23.65], [1.53, 2.2, 37.83], [0.85, 4.37, 37.94], [2.21, 6.3, 37.94], [1.53, 5.33, 35.82], [3.77, 5.36, 35.97], [2.25, 3.21, 35.97], [1.53, 2.2, 33.95], [0.81, 4.31, 33.95], [2.25, 6.35, 33.95], [1.53, 5.33, 32.0], [3.78, 5.37, 32.0], [2.24, 3.2, 32.0], [1.54, 2.22, 30.07], [0.82, 4.34, 29.98], [2.24, 6.34, 30.0], [1.52, 5.33, 28.09], [3.79, 5.42, 27.95], [2.28, 3.2, 28.0], [1.65, 2.18, 26.09], [0.88, 4.35, 25.95], [2.2, 6.36, 26.04], [4.49, 0.11, 37.83], [3.8, 2.28, 37.94], [5.17, 4.21, 37.94], [4.49, 3.24, 35.82], [6.73, 3.27, 35.97], [5.2, 1.12, 35.97], [4.49, 0.11, 33.95], [3.77, 2.22, 33.95], [5.21, 4.26, 33.95], [4.49, 3.24, 32.0], [6.73, 3.28, 32.0], [5.2, 1.11, 32.0], [4.5, 0.11, 30.07], [3.79, 2.24, 29.98], [5.21, 4.27, 30.03], [4.52, 3.3, 28.14], [6.75, 3.3, 27.94], [5.23, 1.15, 28.0], [4.48, 0.19, 26.09], [3.9, 2.29, 25.32], [5.15, 4.22, 26.05], [-1.43, 4.29, 37.83], [-2.11, 6.46, 37.94], [2.21, 0.02, 37.94], [-1.42, 7.42, 35.82], [0.81, 7.45, 35.97], [-0.71, 5.3, 35.97], [-1.42, 4.29, 33.95], [-2.14, 6.4, 33.95], [2.25, 0.08, 33.95], [-1.42, 7.42, 32.0], [0.82, 7.46, 32.0], [-0.71, 5.29, 32.0], [-1.42, 4.3, 30.06], [-2.14, 6.43, 29.99], [2.25, 0.08, 30.03], [-1.4, 7.45, 28.15], [0.84, 7.5, 27.97], [-0.74, 5.32, 27.95], [-1.4, 4.31, 26.04], [6.6, 6.32, 25.19], [-0.84, 8.22, 26.02], [4.49, 6.38, 37.83], [6.76, 0.19, 37.94], [-0.74, 2.12, 37.94], [7.44, 1.15, 35.82], [0.81, 1.18, 35.97], [5.2, 7.39, 35.97], [4.49, 6.38, 33.95], [6.72, 0.13, 33.95], [-0.7, 2.17, 33.95], [7.44, 1.15, 32.0], [0.82, 1.19, 32.0], [5.2, 7.38, 32.0], [4.48, 6.38, 30.06], [6.74, 0.15, 29.99], [-0.7, 2.18, 30.05], [7.48, 1.2, 28.18], [0.85, 1.2, 27.97], [5.22, 7.42, 27.95], [4.47, 6.45, 26.04], [6.72, 0.2, 25.36], [-0.75, 2.05, 26.07]], "largest_force_eV_per_A": 0.026}, "notes_on_the_results": {"known_limit": "Against measurements of liquid metals on crystals with a gap, this method's works of separation did worse than predicting no change. They are those of ideal, clean faces, and can be many times the measured ones, above all on diamond, SiC and nitrides. Where our DFT code holds a lanthanide's 4f shell in the core, it uses pslibrary's PAW files with an added f projector. That projector was set by agreement with VASP, so a repeat in VASP isn't wholly independent. "}, "run_times": ["structure search with the learned potential PET-MAD and D3 (184 atoms): 653 s on 16 vCPUs (AMD EPYC).", "r²SCAN+rVV10 potentials and edges of a bulk crystal in our DFT code (40 atoms): 13 s on 16 vCPUs (AMD EPYC).", "HSE06 band edges of a bulk crystal in our DFT code (40 atoms): 102 s on 60 vCPUs (AMD EPYC).", "r²SCAN+rVV10 relaxation of a slab in our DFT code, 5 runs (100 to 184 atoms): 168 to 4,192 s each on 16 vCPUs (AMD EPYC, Intel Xeon).", "r²SCAN+rVV10 single point of a slab in our DFT code, 4 runs (100 to 184 atoms): 233 to 6,403 s each on 16 vCPUs (AMD EPYC, Intel Xeon).", "r²SCAN+rVV10 relaxation of a slab in our DFT code (84 atoms): 164 s on 16 vCPUs (Intel Xeon).", "r²SCAN+rVV10 single point of a slab in our DFT code (84 atoms): 129 s on 16 vCPUs (Intel Xeon)."]}